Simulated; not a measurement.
{"material": "amorphous Si₆₂La₃₀Ta₈ oxide", "family": "silicate, aluminate and oxynitride glasses", "design": {"Al": 0, "Mg": 0, "Sr": 0, "La": 30, "Y": 0, "Sc": 0, "Ta": 8, "Ti": 0, "nitrogen": 0}, "nominal_atomic_percent": {"Si": 21.45, "La": 10.38, "Ta": 2.77, "O": 65.4}, "method": "One small cell of this glass, which a learned potential quenched from the melt. r²SCAN in the DFT code relaxed the atoms without spin, in a cell whose volume the potential had set, and HSE06 was run on the result. A gap lies between a cell's highest filled and lowest empty levels at Γ, so tail and defect states count. The formation energy is from the elements' crystals and O₂ and N₂ molecules, with no correction. The quench is many orders of magnitude faster than any real melt's, and the glass has no hydrogen or pores, so a deposited film may be denser or lighter. This composition may crystallise or unmix when it is really melted.", "check_against_measurements": "None of these values has been checked against measurements.", "atoms_in_the_cell": {"La": 9, "O": 53, "Si": 16, "Ta": 3}, "shows_crystalline_order": false, "formation_energy_ev_per_atom": -3.201, "r2scan_gap_ev": 4.368, "hse06_gap_ev": 5.572, "relaxation": {"converged": true, "steps": 9, "energy_change_ev": -0.171, "largest_force_left_ev_per_angstrom": 0.056}, "structure_from_the_learned_potential": {"cubic_cell_side_angstrom": 10.666, "positions_angstrom": {"La": [[5.613, 4.371, 5.759], [5.841, 8.15, 6.97], [2.063, 0.552, 9.977], [2.104, 8.852, 6.321], [10.459, 5.283, 2.756], [8.599, 0.57, 0.803], [2.277, 8.022, 1.725], [7.562, 7.076, 10.482], [5.88, 3.548, 9.647]], "O": [[6.855, 2.767, 7.569], [10.474, 4.304, 9.891], [8.569, 4.207, 4.418], [5.026, 1.95, 1.891], [5.367, 1.386, 4.43], [2.135, 5.564, 9.207], [5.898, 5.313, 0.784], [6.165, 0.474, 6.687], [0.003, 9.103, 8.158], [8.266, 2.754, 10.583], [1.539, 0.935, 4.824], [3.542, 2.375, 10.497], [2.124, 5.501, 6.649], [9.208, 6.641, 4.534], [0.135, 7.718, 2.835], [3.461, 7.428, 7.695], [5.837, 8.633, 1.13], [3.726, 4.234, 1.712], [3.709, 1.842, 6.225], [5.68, 4.51, 3.472], [1.846, 0.514, 7.464], [6.517, 0.155, 10.419], [1.172, 5.937, 0.925], [4.32, 6.562, 2.616], [8.153, 1.855, 5.415], [1.227, 8.958, 10.427], [3.899, 9.938, 10.525], [7.472, 2.241, 2.938], [9.19, 9.011, 10.456], [1.956, 10.12, 2.491], [6.631, 10.602, 2.629], [8.065, 9.176, 5.309], [8.603, 0.469, 7.523], [8.872, 5.223, 1.035], [10.522, 8.936, 5.568], [2.884, 7.957, 4.192], [10.051, 2.356, 3.374], [4.178, 9.874, 5.893], [1.175, 4.639, 4.389], [8.1, 8.15, 7.835], [7.934, 8.321, 2.601], [5.838, 8.45, 9.303], [7.794, 4.99, 9.408], [2.311, 2.132, 2.252], [9.87, 10.341, 3.131], [7.433, 5.642, 6.316], [0.257, 0.985, 0.958], [5.506, 8.542, 3.799], [4.879, 6.59, 5.355], [1.313, 3.007, 6.534], [10.441, 6.872, 9.555], [4.473, 4.941, 7.971], [10.149, 4.971, 6.395]], "Si": [[3.591, 2.654, 1.429], [7.479, 1.465, 6.858], [8.885, 4.241, 10.388], [6.06, 1.42, 2.984], [1.02, 4.515, 5.968], [0.761, 5.638, 10.059], [8.814, 5.437, 5.546], [2.036, 1.577, 6.244], [4.796, 0.676, 5.801], [8.628, 2.609, 4.06], [10.532, 8.511, 9.692], [5.029, 5.125, 2.145], [6.465, 8.98, 2.592], [5.47, 9.593, 10.422], [3.107, 5.85, 7.92], [4.363, 7.369, 4.057]], "Ta": [[9.108, 9.367, 6.93], [0.892, 0.9, 2.855], [9.496, 8.596, 3.866]]}}, "structure_relaxed_by_dft": {"cubic_cell_side_angstrom": 10.666, "positions_angstrom": {"La": [[5.635, 4.373, 5.713], [5.886, 8.12, 6.936], [2.08, 0.539, 9.955], [2.077, 8.848, 6.308], [10.496, 5.245, 2.774], [8.591, 0.595, 0.767], [2.293, 8.037, 1.669], [7.62, 7.102, 10.5], [5.922, 3.59, 9.639]], "O": [[6.869, 2.796, 7.538], [10.504, 4.319, 9.891], [8.534, 4.184, 4.466], [5.013, 1.943, 1.921], [5.344, 1.302, 4.443], [2.154, 5.626, 9.224], [5.925, 5.34, 0.772], [6.141, 0.489, 6.732], [0.023, 9.062, 8.136], [8.277, 2.801, 10.563], [1.511, 0.961, 4.829], [3.545, 2.313, 10.508], [2.098, 5.512, 6.66], [9.264, 6.614, 4.551], [0.138, 7.727, 2.819], [3.453, 7.452, 7.675], [5.887, 8.639, 1.1], [3.753, 4.226, 1.627], [3.701, 1.813, 6.236], [5.652, 4.5, 3.449], [1.847, 0.485, 7.456], [6.488, 0.188, 10.382], [1.21, 5.941, 0.944], [4.316, 6.562, 2.575], [8.158, 1.8, 5.426], [1.217, 8.989, 10.438], [3.895, 9.89, 10.531], [7.43, 2.257, 2.985], [9.197, 9.067, 10.426], [1.915, 10.125, 2.477], [6.649, 10.608, 2.6], [8.022, 9.126, 5.39], [8.568, 0.46, 7.569], [8.898, 5.257, 1.023], [10.491, 8.931, 5.549], [2.859, 7.944, 4.164], [10.016, 2.345, 3.363], [4.198, 9.828, 5.945], [1.176, 4.566, 4.425], [8.122, 8.151, 7.888], [7.923, 8.325, 2.637], [5.849, 8.465, 9.27], [7.824, 5.032, 9.385], [2.311, 2.148, 2.27], [9.89, 10.316, 3.162], [7.432, 5.706, 6.307], [0.243, 1.022, 0.969], [5.451, 8.556, 3.749], [4.874, 6.583, 5.318], [1.325, 2.994, 6.604], [10.433, 6.892, 9.615], [4.469, 4.963, 7.945], [10.134, 4.946, 6.433]], "Si": [[3.593, 2.636, 1.426], [7.469, 1.46, 6.875], [8.911, 4.285, 10.376], [6.046, 1.403, 3.009], [1.007, 4.488, 6.001], [0.777, 5.661, 10.08], [8.823, 5.426, 5.565], [2.023, 1.568, 6.252], [4.782, 0.644, 5.831], [8.611, 2.596, 4.086], [10.539, 8.531, 9.687], [5.029, 5.124, 2.109], [6.456, 8.994, 2.581], [5.476, 9.598, 10.392], [3.104, 5.878, 7.907], [4.339, 7.359, 4.023]], "Ta": [[9.088, 9.363, 6.948], [0.884, 0.914, 2.827], [9.515, 8.584, 3.852]]}}, "run_times": ["a learned potential's quench at 7 K/ps in LAMMPS, 4 melts to a run, 4 runs (396 to 404 atoms): 4,295 to 4,562 s each on 4 vCPUs (AMD EPYC, Intel Xeon).", "a learned potential's quench of 6 small cells in LAMMPS (78 atoms): 255 s on 4 vCPUs (AMD EPYC).", "r²SCAN relaxation, 6 runs (78 to 81 atoms): 31 to 91 s each on 16 vCPUs (AMD EPYC, Intel Xeon).", "r²SCAN single point, 6 runs (78 to 81 atoms): 6 to 22 s each on 16 vCPUs (AMD EPYC, Intel Xeon).", "HSE06 single point, 6 runs (78 to 81 atoms): 14 to 34 s each on 16 vCPUs (AMD EPYC, Intel Xeon)."]}